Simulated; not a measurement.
{"formula": "K2PbSi4O10", "space_group": "P-1", "property": "Bader charges", "method": {"name": "r²SCAN, with Bader's analysis of the density", "program": "our DFT code", "known_error": "In our tests on over 100 crystals, our DFT code's and VASP's mean charges of an element differed by 0.01 e in the median, and by about 0.3 e at most, in perchlorates, where our DFT code's match a calculation with all the electrons."}, "notes": ["Sites are numbered by element in the order of the structure's list, and are given only where an element's atoms differ by 0.05 e or more.", "A Bader charge is not an oxidation state: in a salt it's usually smaller, and in an alloy it also counts how the atoms share the space.", "Our own script averages the atoms' charges, and gives any maximum of the density on a bond between two like atoms of a non-metal or metalloid to those atoms.", "The values leave out spin–orbit coupling.", "The remaining notes are on the crystal's structure and ground state.", "The gap in r²SCAN is typically 20 to 30% too narrow, by our tests.", "With spin–orbit coupling a gap in r²SCAN is usually too narrow, so it needn't be nearer the real one than the gap without."], "values": {"mean_charges_e": {"K": 0.88, "Pb": 1.42, "Si": 3.33, "O": -1.65}, "charges_of_unlike_sites_e": {"O1": -1.69, "O2": -1.55, "O3": -1.7, "O4": -1.59, "O5": -1.7, "O6": -1.7, "O7": -1.7, "O8": -1.6, "O9": -1.56, "O10": -1.7}, "mean_basin_volumes_Å3": {"K": 19.9, "Pb": 26.6, "Si": 2.8, "O": 17.8}}, "structure": {"cell": {"a": 7.147, "b": 8.157, "c": 10.474, "alpha": 98.92, "beta": 101.75, "gamma": 115.4}, "sites": [["K", "2i", 0.1545, 0.3016, 0.0016], ["K", "2i", 0.2282, 0.7682, 0.422], ["Pb", "2i", 0.2897, 0.2631, 0.5915], ["Si", "2i", 0.1227, 0.9025, 0.75], ["Si", "2i", 0.2656, 0.6111, 0.8137], ["Si", "2i", 0.3213, 0.1163, 0.2492], ["Si", "2i", 0.4143, 0.8016, 0.128], ["O", "2i", 0.0855, 0.1152, 0.1985], ["O", "2i", 0.1203, 0.9618, 0.6118], ["O", "2i", 0.1227, 0.6992, 0.7347], ["O", "2i", 0.1549, 0.3891, 0.7586], ["O", "2i", 0.2819, 0.6622, 0.9747], ["O", "2i", 0.2822, 0.9193, 0.1518], ["O", "2i", 0.3397, 0.058, 0.8743], ["O", "2i", 0.4001, 0.1327, 0.4045], ["O", "2i", 0.4162, 0.6847, 0.236], ["O", "2i", 0.4873, 0.287, 0.1986]], "relaxed_in": "r²SCAN", "starting_structure": "a guess, made by putting other elements into another crystal's structure, and relaxing or resizing it with learned potentials"}, "ground_state": {"method": "r²SCAN", "program": "our DFT code", "energy_above_hull_meV_per_atom": 0, "magnetic_order": "none"}, "run_times": {"this_property": ["Our DFT code, r²SCAN single point with Bader charges (34 atoms, 90 k-points): 64 s on 16 vCPUs (Intel Xeon)."]}}